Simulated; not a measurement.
{"material": "P4₂/mnm PbO₂(100) on P2₁/m TiS₃(001)", "family": "junctions of semiconductors and insulators", "design": {"substrate": "TiS3", "film": "PbO2", "fit": 1}, "method": "Our DFT code. r²SCAN+rVV10 with PAW at 480 eV and a dipole correction, on two stoichiometric slabs that meet at one interface, in vacuum. A metal's slab is about 12 Å thick, and another's about 18 to 22 Å, or less in the densest crystals. The learned potential PET-MAD, with D3, thins the strained film, relaxes each slab's far face, and searches the placings of a few stored endings. It moves a magnetic metal, and some other magnets, only as a whole, and those thin as a usual metal does. For up to three pairs of endings, DFT then relaxes up to 6 Å on each side of the interface, with the rest of the film rigid, and the same atoms of each slab alone. The values are those of the pair with the highest work of separation less the cost of its two cuts, which is the potential's less what the bare slabs gain in DFT. Band edges are the unstrained bulk crystals' in HSE06, plus spin–orbit shifts from r²SCAN in VASP where an element is as heavy as Cu (in a magnet, only with Se, Br, Te or I). They are lined up by the atoms' potentials in each slab's middle, and followed to the interface along any field there. Where a metal's carriers enter r²SCAN's own bands, they are read just behind the relaxed atoms. The crystals were relaxed once beforehand in VASP's r²SCAN+rVV10, and PET-MAD ranked their faces.", "check_against_measurements": {"summary": "The valence offsets were compared with published measurements on 103 pairs, whatever face was measured, and the conduction offsets on 40, many of them derived from measured gaps. They were 0.91 and 0.93 eV off (root mean square). Half of the valence offsets were within 0.38 eV, but 19 missed by over 1 eV, and the worst by 3.9 eV. Sorted afterwards, those with a face that is said to be made neutral by a partly filled plane, or with a warning of a field, did no better than predicting no change, and those with a gap of over 6 eV were about 1.2 eV off. The work and the dipole are unchecked. About a fifth of the library was added after this comparison: most of its magnets, ordered alloys and semimetals, every crystal of over 24 atoms, and those with Pr, Nd or a noble gas.", "properties": {"valence offset": {"bar": "missed, with a mean error in a change of 0.92 eV, against a bar of 0.35 and 1.76 for predicting no change", "least_change_taken_as_resolved": "0.95 eV"}, "conduction offset": {"bar": "missed, with a mean error in a change of 0.70 eV, against a bar of 0.35 and 1.42 for predicting no change", "least_change_taken_as_resolved": "0.95 eV"}}}, "no_result": "PbO₂ has no gap in HSE06 with spin–orbit coupling.", "run_times": ["structure search with the learned potential PET-MAD and D3 (51 atoms): 127 s on 16 vCPUs (Intel Xeon).", "r²SCAN+rVV10 potentials and edges of a bulk crystal in our DFT code, 2 runs (6 to 8 atoms): 4 to 19 s each on 16 vCPUs (AMD EPYC, Intel Xeon).", "HSE06 band edges of a bulk crystal in our DFT code, 2 runs (6 to 8 atoms): 6 to 9 s each on 16 vCPUs (AMD EPYC)."]}